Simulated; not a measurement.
{"formula": "Sc2PdGe2", "space_group": "C2/m", "property": "orbital make-up of the electronic states", "method": {"name": "r²SCAN, with Löwdin's projections of the states", "program": "our DFT code", "known_error": "In our tests on 61 crystals, our DFT code and VASP agreed within 0.05 eV on a centre and 1 point on a share nine times in ten, but another choice of orbitals often changes a share by 10 to 60% of itself, and typically moves a centre by 0.1 eV, or by 0.3 for an early metal's d and 0.7 for a metal's p."}, "notes": ["Our DFT code projects the states on free atoms' orbitals, made orthogonal by Löwdin's method, and our own script averages over energy, so counts and shares are approximate.", "A shell's centre is the mean energy of the middle 80% of its filled states, over all its element's atoms, and its marks are the means around their 10% and 90% points. Its count includes its share of the bonds, so a formally empty shell has one too.", "Energies are from the Fermi level, and states are counted down to −12 eV, or −17 for Sc 3d, Ge 4s and Ge 4p. A shell may have gaps between its marks, so its centre is a mean and needn't be a level. Weight in a distant band can pull a mark far out, and the centre too.", "Densities of states are of both spins, and are converged to about 5%, except beside narrow peaks and in dips. Those at the Fermi level are averaged over about 0.1 eV, so beside a steep edge they take in its tail.", "The rest of the states lies in shells that aren't named, such as most elements' outer s, or in no orbital, as between the atoms. Most metals' empty p shells aren't projected on, so their neighbours' counts and shares take in part of that weight.", "The d shell of Sc is wide enough to take in part of the neighbours' states, so its weight in the filled states and at the Fermi level can be too high."], "caution": "The crystal's structure or ground state is in some doubt; see the notes after the results.", "structure": {"cell": {"a": 10.232, "b": 4.127, "c": 9.696, "beta": 117.54}, "sites": [["Sc", "4i", 0.0019, 0, 0.3251], ["Sc", "4i", 0.1808, 0, 0.1033], ["Pd", "4i", 0.2823, 0, 0.6415], ["Ge", "4i", 0.3648, 0, 0.4228], ["Ge", "4i", 0.4676, 0, 0.1152]], "relaxed_in": "r²SCAN", "starting_structure": "a guess, made by putting other elements into a known structure and scaling its cell"}, "values": {"filled_shells": {"Sc 3d": {"electrons_per_atom": 1.8, "centre_eV": -1.97, "lower_mark_eV": -6.2, "upper_mark_eV": -0.2}, "Pd 4d": {"electrons_per_atom": 9.3, "centre_eV": -3.85, "lower_mark_eV": -5.2, "upper_mark_eV": -2.1}, "Ge 4s": {"electrons_per_atom": 1.4, "centre_eV": -9.12, "lower_mark_eV": -11.0, "upper_mark_eV": -4.6}, "Ge 4p": {"electrons_per_atom": 3.2, "centre_eV": -3.17, "lower_mark_eV": -6.2, "upper_mark_eV": -1.0}}, "states_at_the_fermi_level_per_eV_per_atom": 0.49, "mean_states_per_eV_per_atom_in_ranges_from_the_fermi_level": {"−1.5 to 0 eV": 0.5, "−0.3 to 0 eV": 0.5, "0 to 0.3 eV": 0.47, "0 to 1.5 eV": 0.53}, "shares_at_the_fermi_level_percent": {"Sc 3d": 67, "Ge 4p": 16, "Pd 4d": 8, "Ge 4s": 1, "the rest": 7}, "states_at_the_fermi_level_per_eV_per_atom_of_its_element": {"Sc 3d": 0.82, "Pd 4d": 0.21, "Ge 4s": 0.012, "Ge 4p": 0.2}}, "ground_state": {"method": "r²SCAN", "program": "our DFT code", "energy_above_hull_meV_per_atom": 24, "magnetic_order": "ferromagnetic"}, "notes_on_the_results": {"notes": ["Within 1.5 eV of the Fermi level the density of states, per eV and atom and averaged over about 0.1 eV, is highest (0.65) at +0.30 eV. Within 1.5 eV of the Fermi level it is lowest (0.36) at −0.35 eV.", "The remaining notes are on the crystal's structure and ground state.", "DFT often gives a metal weak moments that the real one lacks, so this one's may not be real."]}, "run_times": {"this_property": ["Our DFT code, r²SCAN single point with density of states (10 atoms, 10×10×10 k-mesh, 18×18×18 k-mesh for the density of states, spin-polarised): 6.2 min on 16 vCPUs (Intel Xeon)."]}}